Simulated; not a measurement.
{"material": "Fd-3m MgAl₂O₄(110) on Amm2 KNbO₃(010)", "family": "junctions of semiconductors and insulators", "design": {"substrate": "KNbO3", "film": "MgAl2O4", "fit": 1}, "method": "One abrupt interface between two stoichiometric slabs in vacuum, at 0 K, with the film strained to the substrate. Indices are on the axes of each space group's standard setting. Each crystal was relaxed beforehand in r²SCAN+rVV10 in VASP. The learned potential PET-MAD ranked its faces and endings, and with D3 chose the arrangement, and but for magnetic metals and some other magnets set the film's thinning and inner displacements and each slab's far face, which DFT holds as they are. r²SCAN+rVV10 in our DFT code (PAW, 480 eV, dipole correction) relaxed up to 6 Å on each side of the interface, and the same atoms of each slab alone, for up to three pairs of endings. The values are those of the pair with the highest work of separation less the cost of its two cuts, which is the potential's less what the bare slabs gain in DFT. Band edges are those of the unstrained bulk crystals in HSE06, plus any spin–orbit shift from r²SCAN in VASP, lined up by the atoms' potentials in each slab's middle, and followed to the interface along any field there.", "check_against_measurements": {"summary": "The valence offsets were compared with published measurements on 103 pairs, whatever face was measured, and the conduction offsets on 40, many of them derived from measured gaps. They were 0.91 and 0.93 eV off (root mean square). Half of the valence offsets were within 0.38 eV, but 19 missed by over 1 eV, and the worst by 3.9 eV. Sorted afterwards, those with a face that is said to be made neutral by a partly filled plane, or with a warning of a field, did no better than predicting no change, and those with a gap of over 6 eV were about 1.2 eV off. The work and the dipole are unchecked. About a fifth of the library was added after this comparison: most of its magnets, ordered alloys and semimetals, every crystal of over 24 atoms, and those with Pr, Nd or a noble gas.", "properties": {"valence offset": {"bar": "missed, with a mean error in a change of 0.92 eV, against a bar of 0.35 and 1.76 for predicting no change", "least_change_taken_as_resolved": "0.95 eV"}, "conduction offset": {"bar": "missed, with a mean error in a change of 0.70 eV, against a bar of 0.35 and 1.42 for predicting no change", "least_change_taken_as_resolved": "0.95 eV"}}}, "known_limit": "Our DFT code often warns that a k-mesh, which is shifted off Γ, lacks the crystal's symmetry. For 107 bulk crystals with that warning, the HSE06 gaps were within 0.1 eV of VASP's. Its effect on the slabs is untested.", "warnings": ["Nothing tests how far the two crystals would react in time, or whether this interface could be grown. Other faces, endings or oxygen contents can give very different values."], "caution": "Some of these results are doubtful; see the notes after them.", "substrate": {"formula": "KNbO3", "space_group": "Amm2", "lattice_lengths_A": [3.965, 5.683, 5.701], "face": "(010)", "cells_in_the_ending": 1, "outer_planes_before_relaxing": "O, KNbO at 1.4 Å, O₂ at 2.8 Å (the cut goes through a plane of O₂, and leaves it partly filled, with O)", "on_the_relaxed_bare_face": "each element's outermost atom lies at a depth of 0.0 Å for O, 0.9 Å for K and 1.4 Å for Nb", "hse06_gap_eV": 3.29, "r2scan_rvv10_gap_without_spin_orbit_coupling_eV": 2.38, "spin_orbit_coupling_included": true, "bare_ionisation_energy_eV": 7.58, "bare_electron_affinity_eV": 4.29}, "film": {"formula": "MgAl2O4", "space_group": "Fd-3m", "lattice_lengths_A": [8.062, 8.062, 8.062], "face": "(110)", "cells_in_the_ending": 1, "outer_planes_before_relaxing": "AlO, O at 0.3 Å, Mg₂Al₂O₄ at 1.6 Å, Al₂O₂ at 2.9 Å (the cut goes through a plane of Al₂O₂, and leaves it partly filled, with AlO)", "on_the_relaxed_bare_face": "each element's outermost atom lies at a depth of 0.0 Å for O, 0.4 Å for Al and 1.2 Å for Mg", "note": "The lattice lengths are the unstrained crystal's, and the bare levels the strained film's.", "hse06_gap_eV": 7.27, "r2scan_rvv10_gap_without_spin_orbit_coupling_eV": 6.22, "spin_orbit_coupling_included": false, "bare_ionisation_energy_eV": 8.06, "bare_electron_affinity_eV": 0.79}, "fit": "1 cell of MgAl₂O₄(110) on 2 of KNbO₃(010), with [1-10] along [001], in 45.2 Å² and 168 atoms; the film is strained by +0.0% and −1.6% in the plane and +0.8% along its normal", "values": {"valence_offset_eV": -0.11, "conduction_offset_eV": 3.86, "work_of_separation_J_per_m2": 2.49, "shortest_distance_across_A": 1.88, "interface_dipole_eV": 0.36, "alignment": "between types I and II, as the two valence edges are nearly level"}, "standard_errors": {}, "definitions": {"valence_offset_eV": "The film's valence edge less the substrate's.", "conduction_offset_eV": "The film's conduction edge less the substrate's.", "work_of_separation_J_per_m2": "The energy to part the interface into two relaxed slabs, with the film still strained.", "shortest_distance_across_A": "The shortest distance between an atom of the substrate and one of the film.", "interface_dipole_eV": "How far joining raises the film's levels against the substrate's, from where a common vacuum level puts them."}, "search": ["the learned potential PET-MAD, with D3's dispersion, relaxed 32 placings, and has a work of separation of 2.51 J/m² for this one", "KNbO₃ ends, before relaxing and in one cell of its face, in O, KNbO at 1.4 Å, O₂ at 2.8 Å (the cut goes through a plane of O₂, and leaves it partly filled, with O)", "MgAl₂O₄ ends, before relaxing and in one cell of its face, in AlO, O at 0.3 Å, Mg₂Al₂O₄ at 1.6 Å, Al₂O₂ at 2.9 Å (the cut goes through a plane of Al₂O₂, and leaves it partly filled, with AlO)"], "other_endings": [], "bonding": "shortest distance across 1.88 Å (Al–O, the film's atom first); contacts within 1.17 times their covalent radii and 0.7 Å of both atoms' shortest: Al–O 4.4 per nm² at 1.88–1.96 Å, Mg–O 2.2 per nm² at 1.95 Å, O–Nb 4.4 per nm² at 2.04–2.16 Å, O–K 2.2 per nm² at 2.74 Å, Mg–K 2.2 per nm² at 3.29 Å", "structure": {"cell_A": [[0.0, 5.701, 0.0], [-7.931, 0.0, 0.0], [0.0, 0.0, 53.76]], "symbols": "O K Nb O O O K Nb O O O K Nb O O O K Nb O O O K Nb O O O K Nb O O O K Nb O O O K Nb O O O K Nb O O O K Nb O O O K Nb O O O K Nb O O O K Nb O O O K Nb O O O Al O Mg Mg Al Al O O O O O O Al Al O O Mg Mg Al Al O O O O O O Al Al O O Mg Mg Al Al O O O O O O Al Al O O Mg Mg Al Al O O O O O O Al Al O O Mg Mg Al Al O O O O O O Al Al O O Mg Mg Al Al O O O O O O Al Al O O Mg Mg Al Al O O O O O Al O", "substrate_atoms": 70, "positions_from_the_learned_potential_A": [[-1.98, 1.57, 6.76], [-3.96, 0.03, 7.73], [-1.98, 2.7, 8.12], [-3.97, 3.1, 8.02], [-1.98, 1.57, 9.55], [-1.98, 4.51, 9.35], [-3.96, 2.86, 10.92], [-1.97, 5.6, 10.87], [-3.97, 0.09, 10.89], [-1.98, 4.35, 12.28], [-1.98, 1.5, 12.31], [-3.97, 5.68, 13.72], [-1.98, 2.76, 13.72], [-3.97, 2.94, 13.72], [-1.98, 1.5, 15.12], [-1.98, 4.35, 15.15], [-3.97, 2.83, 16.56], [-1.98, 5.61, 16.56], [-3.97, 0.09, 16.56], [-1.98, 4.35, 17.97], [-1.98, 1.5, 17.99], [-3.97, 5.68, 19.4], [-1.98, 2.76, 19.4], [-3.97, 2.94, 19.4], [-1.99, 1.52, 20.83], [-2.0, 4.35, 20.87], [-3.95, 2.86, 22.24], [-1.95, 5.59, 22.25], [-3.96, 0.15, 22.27], [-2.0, 4.4, 23.72], [-1.93, 1.53, 23.74], [-3.97, 5.7, 25.41], [-2.01, 2.74, 25.13], [-3.94, 2.98, 25.1], [-1.9, 1.49, 26.57], [-5.95, 1.57, 6.76], [-7.93, 0.03, 7.73], [-5.95, 2.7, 8.12], [-0.0, 3.1, 8.02], [-5.95, 1.57, 9.55], [-5.95, 4.51, 9.35], [-7.93, 2.86, 10.92], [-5.93, 5.6, 10.87], [-0.0, 0.09, 10.89], [-5.95, 4.35, 12.28], [-5.95, 1.5, 12.31], [0.0, 5.68, 13.72], [-5.95, 2.76, 13.72], [0.0, 2.94, 13.72], [-5.95, 1.5, 15.12], [-5.95, 4.35, 15.15], [0.0, 2.83, 16.56], [-5.95, 5.61, 16.56], [0.0, 0.09, 16.56], [-5.95, 4.35, 17.97], [-5.95, 1.5, 17.99], [0.0, 5.68, 19.4], [-5.95, 2.76, 19.4], [0.0, 2.94, 19.4], [-5.95, 1.52, 20.8], [-5.94, 4.38, 20.86], [-7.92, 2.88, 22.24], [-5.88, 5.64, 22.25], [-0.03, 0.1, 22.24], [-5.94, 4.44, 23.68], [-6.01, 1.6, 23.59], [-7.9, 0.17, 24.92], [-5.85, 2.77, 25.09], [-0.03, 3.13, 25.23], [-6.05, 1.44, 26.32], [-6.32, 4.11, 47.0], [-7.92, 4.04, 46.48], [-1.79, 4.03, 46.54], [-4.96, 4.03, 45.61], [-6.87, 1.15, 45.34], [-2.06, 2.72, 45.2], [-2.06, 5.32, 45.19], [-0.15, 5.37, 45.26], [-3.81, 5.53, 45.26], [-0.12, 2.67, 45.3], [-3.81, 2.52, 45.27], [-1.8, 4.01, 43.92], [-2.02, 1.18, 44.18], [-3.97, 1.18, 44.02], [-7.86, 4.02, 43.8], [-6.01, 4.02, 43.79], [-5.83, 1.17, 43.76], [-0.98, 1.17, 42.5], [-3.0, 4.02, 42.42], [-5.88, 5.45, 42.48], [-5.88, 2.59, 42.48], [-4.02, 2.42, 42.47], [-7.79, 2.74, 42.45], [-4.02, 5.63, 42.47], [-7.79, 5.3, 42.45], [-5.81, 1.17, 41.21], [-6.0, 4.02, 41.21], [-7.88, 4.02, 41.04], [-3.92, 1.17, 41.04], [-2.03, 1.17, 40.88], [-1.84, 4.02, 40.88], [-4.92, 4.02, 39.61], [-6.89, 1.17, 39.61], [-1.94, 2.59, 39.61], [-1.94, 5.45, 39.61], [-0.04, 5.29, 39.61], [-3.83, 5.61, 39.61], [-0.05, 2.76, 39.61], [-3.82, 2.43, 39.6], [-1.84, 4.02, 38.33], [-2.03, 1.17, 38.33], [-3.92, 1.17, 38.17], [-7.88, 4.02, 38.17], [-6.0, 4.02, 38.01], [-5.81, 1.17, 38.01], [-0.95, 1.17, 36.73], [-2.92, 4.02, 36.73], [-5.9, 5.45, 36.73], [-5.9, 2.59, 36.73], [-4.01, 2.43, 36.73], [-7.79, 2.75, 36.73], [-4.01, 5.61, 36.73], [-7.79, 5.28, 36.73], [-5.81, 1.17, 35.46], [-6.0, 4.02, 35.46], [-7.88, 4.02, 35.3], [-3.92, 1.17, 35.3], [-2.03, 1.17, 35.13], [-1.84, 4.02, 35.13], [-4.92, 4.02, 33.86], [-6.89, 1.17, 33.86], [-1.94, 2.59, 33.86], [-1.94, 5.45, 33.86], [-0.04, 5.29, 33.86], [-3.83, 5.61, 33.86], [-0.05, 2.76, 33.86], [-3.82, 2.43, 33.86], [-1.84, 4.02, 32.59], [-2.03, 1.17, 32.59], [-3.92, 1.17, 32.43], [-7.88, 4.02, 32.42], [-6.0, 4.02, 32.26], [-5.81, 1.17, 32.26], [-0.96, 1.17, 30.98], [-2.95, 4.02, 30.97], [-5.88, 5.45, 30.99], [-5.88, 2.59, 30.99], [-4.01, 2.42, 31.02], [-7.79, 2.75, 31.02], [-4.01, 5.62, 31.0], [-7.79, 5.29, 31.01], [-5.82, 1.17, 29.72], [-6.02, 4.03, 29.72], [-7.88, 4.02, 29.63], [-3.93, 1.18, 29.47], [-1.98, 1.16, 29.33], [-1.79, 4.03, 29.42], [-4.9, 4.05, 28.13], [-6.81, 1.16, 28.08], [-2.01, 2.61, 28.18], [-1.98, 5.43, 28.17], [-0.07, 5.32, 28.09], [-3.77, 5.57, 28.17], [-0.05, 2.72, 28.21], [-3.79, 2.55, 28.3], [-1.8, 4.11, 26.8], [-7.83, 3.93, 26.93], [-6.1, 4.18, 26.55]], "relaxed_positions_A": [[-1.98, 1.57, 6.76], [-3.96, 0.03, 7.73], [-1.98, 2.7, 8.12], [-3.97, 3.1, 8.02], [-1.98, 1.57, 9.55], [-1.98, 4.51, 9.35], [-3.96, 2.86, 10.92], [-1.97, 5.6, 10.87], [-3.97, 0.09, 10.89], [-1.98, 4.35, 12.28], [-1.98, 1.5, 12.31], [-3.97, 5.68, 13.72], [-1.98, 2.76, 13.72], [-3.97, 2.94, 13.72], [-1.98, 1.5, 15.12], [-1.98, 4.35, 15.15], [-3.97, 2.83, 16.56], [-1.98, 5.61, 16.56], [-3.97, 0.09, 16.56], [-1.98, 4.35, 17.97], [-1.98, 1.5, 17.99], [-3.97, 5.68, 19.4], [-1.98, 2.76, 19.4], [-3.97, 2.94, 19.4], [-1.99, 1.51, 20.82], [-2.0, 4.35, 20.86], [-3.95, 2.85, 22.23], [-1.95, 5.59, 22.25], [-3.96, 0.13, 22.26], [-2.0, 4.4, 23.71], [-1.93, 1.52, 23.72], [-3.97, 5.68, 25.44], [-2.01, 2.73, 25.12], [-3.94, 2.97, 25.09], [-1.9, 1.49, 26.55], [-5.95, 1.57, 6.76], [-7.93, 0.03, 7.73], [-5.95, 2.7, 8.12], [-0.0, 3.1, 8.02], [-5.95, 1.57, 9.55], [-5.95, 4.51, 9.35], [-7.93, 2.86, 10.92], [-5.93, 5.6, 10.87], [-0.0, 0.09, 10.89], [-5.95, 4.35, 12.28], [-5.95, 1.5, 12.31], [0.0, 5.68, 13.72], [-5.95, 2.76, 13.72], [0.0, 2.94, 13.72], [-5.95, 1.5, 15.12], [-5.95, 4.35, 15.15], [0.0, 2.83, 16.56], [-5.95, 5.61, 16.56], [0.0, 0.09, 16.56], [-5.95, 4.35, 17.97], [-5.95, 1.5, 17.99], [0.0, 5.68, 19.4], [-5.95, 2.76, 19.4], [0.0, 2.94, 19.4], [-5.95, 1.51, 20.79], [-5.94, 4.37, 20.84], [-7.92, 2.87, 22.23], [-5.89, 5.63, 22.25], [-0.02, 0.08, 22.23], [-5.94, 4.42, 23.67], [-6.01, 1.58, 23.58], [-7.9, 0.16, 24.92], [-5.85, 2.76, 25.08], [-0.02, 3.12, 25.21], [-6.05, 1.43, 26.31], [-6.32, 4.09, 47.01], [-7.92, 4.02, 46.49], [-1.79, 4.01, 46.55], [-4.96, 4.01, 45.62], [-6.87, 1.14, 45.35], [-2.05, 2.71, 45.21], [-2.06, 5.31, 45.2], [-0.14, 5.35, 45.27], [-3.81, 5.52, 45.27], [-0.12, 2.65, 45.31], [-3.81, 2.5, 45.28], [-1.8, 4.0, 43.94], [-2.02, 1.16, 44.19], [-3.97, 1.16, 44.03], [-7.86, 4.0, 43.81], [-6.01, 4.0, 43.8], [-5.83, 1.15, 43.77], [-0.97, 1.15, 42.51], [-3.0, 4.0, 42.43], [-5.88, 5.43, 42.49], [-5.88, 2.58, 42.49], [-4.01, 2.4, 42.48], [-7.78, 2.73, 42.46], [-4.01, 5.61, 42.48], [-7.78, 5.28, 42.46], [-5.8, 1.15, 41.22], [-5.99, 4.01, 41.22], [-7.88, 4.0, 41.05], [-3.92, 1.15, 41.05], [-2.03, 1.15, 40.89], [-1.84, 4.0, 40.89], [-4.91, 4.0, 39.62], [-6.88, 1.16, 39.62], [-1.93, 2.58, 39.62], [-1.93, 5.43, 39.62], [-0.04, 5.27, 39.62], [-3.82, 5.59, 39.62], [-0.04, 2.74, 39.62], [-3.82, 2.42, 39.62], [-1.84, 4.0, 38.34], [-2.03, 1.15, 38.34], [-3.92, 1.15, 38.18], [-7.88, 4.0, 38.18], [-5.99, 4.0, 38.02], [-5.8, 1.15, 38.02], [-0.95, 1.15, 36.74], [-2.92, 4.01, 36.74], [-5.9, 5.43, 36.74], [-5.9, 2.58, 36.74], [-4.01, 2.42, 36.74], [-7.79, 2.74, 36.74], [-4.01, 5.59, 36.74], [-7.79, 5.27, 36.74], [-5.8, 1.15, 35.47], [-5.99, 4.01, 35.47], [-7.88, 4.0, 35.31], [-3.92, 1.15, 35.31], [-2.03, 1.15, 35.14], [-1.84, 4.0, 35.14], [-4.91, 4.0, 33.87], [-6.88, 1.16, 33.87], [-1.93, 2.58, 33.87], [-1.93, 5.43, 33.87], [-0.04, 5.27, 33.87], [-3.82, 5.59, 33.87], [-0.04, 2.74, 33.87], [-3.82, 2.42, 33.87], [-1.84, 4.0, 32.6], [-2.03, 1.15, 32.6], [-3.92, 1.15, 32.44], [-7.88, 4.0, 32.44], [-5.99, 4.0, 32.27], [-5.8, 1.15, 32.27], [-0.96, 1.15, 30.99], [-2.94, 4.0, 30.99], [-5.88, 5.44, 31.0], [-5.88, 2.58, 31.0], [-4.01, 2.41, 31.02], [-7.79, 2.73, 31.02], [-4.0, 5.6, 30.99], [-7.79, 5.28, 31.0], [-5.82, 1.15, 29.71], [-6.01, 4.01, 29.72], [-7.88, 4.0, 29.63], [-3.94, 1.16, 29.47], [-1.97, 1.14, 29.33], [-1.79, 4.01, 29.41], [-4.9, 4.03, 28.12], [-6.82, 1.14, 28.08], [-2.01, 2.59, 28.17], [-1.99, 5.4, 28.18], [-0.07, 5.3, 28.08], [-3.77, 5.55, 28.17], [-0.05, 2.7, 28.19], [-3.78, 2.53, 28.28], [-1.8, 4.1, 26.77], [-7.83, 3.91, 26.91], [-6.09, 4.16, 26.54]], "largest_force_eV_per_A": 0.068}, "notes_on_the_results": {"warnings": ["KNbO₃'s bare levels, and so the dipole, are those of its partly filled plane, and may be far from a real surface's. So may the line-up, where the crystals hardly bond.", "MgAl₂O₄'s bare levels, and so the dipole, are those of its partly filled plane, and may be far from a real surface's. So may the line-up, where the crystals hardly bond."]}, "run_times": ["structure search with the learned potential PET-MAD and D3 (168 atoms): 643 s on 16 vCPUs (AMD EPYC).", "r²SCAN+rVV10 potentials and edges of a bulk crystal in our DFT code, 2 runs (5 to 14 atoms): 4 to 8 s each on 16 vCPUs (AMD EPYC, Intel Xeon).", "HSE06 band edges of a bulk crystal in our DFT code, 2 runs (5 to 14 atoms): 6 to 11 s each on 16 vCPUs (AMD EPYC, Intel Xeon).", "r²SCAN+rVV10 relaxation of a slab in our DFT code, 3 runs (70 to 168 atoms): 82 to 262 s each on 16 vCPUs (AMD EPYC, Intel Xeon).", "r²SCAN+rVV10 single point of a slab in our DFT code, 3 runs (70 to 168 atoms): 40 to 233 s each on 16 vCPUs (AMD EPYC)."]}